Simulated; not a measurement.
{"series": "incorporation of an adatom, as the face changes (dopant: Ga; its sublattice: cation sites; crystal: InN; cover: none)", "what_changes": "the face", "about": "These values are gathered from the members' own records, and the series may have further members that aren't given here. A pair of members is compared in the methods that have both. The methods disagree on it if two put it in opposite orders, each by more than any stated margin, and it's otherwise too close to tell if one is within that margin. Signs are counted likewise. A percentage is null where the mean size is within the margin. Agreement between methods doesn't show that they're right.", "quantities": [{"quantity": "the incorporation energy, in eV", "methods_and_checks": ["Plane-wave PAW DFT on slabs in the DFT code, with no zero-point terms. A learned potential proposed the structures, r²SCAN+rVV10 converged them, and any other method is a single point on those. This sort of energy hasn't been checked against measurements. RPBE has no dispersion term, so can put a state that dispersion binds, as it does a large adsorbed molecule, far too high. The methods' agreement is therefore also counted without it."], "members": [{"member": "(10-10)", "note": "The program warned of one of its states in HSE06-D3(BJ).", "r²SCAN+rVV10": -1.19, "HSE06-D3(BJ)": -1.18, "rev-vdW-DF2": -1.18, "RPBE": -1.27}, {"member": "(11-20)", "note": "Its own record lists a doubt.", "r²SCAN+rVV10": -1.27, "HSE06-D3(BJ)": -1.31, "rev-vdW-DF2": -1.18, "RPBE": -1.18}], "agreement": {"margin": 0.03, "all methods but RPBE": {"on_each_member's_sign": {"agree": 2, "disagree": 0}, "on_each_pair's_order": {"agree": 0, "disagree": 0, "too_close_to_tell": 1}}, "all methods": {"on_each_member's_sign": {"agree": 2, "disagree": 0}, "on_each_pair's_order": {"agree": 0, "disagree": 1}}, "HSE06-D3(BJ) against r²SCAN+rVV10": {"on_each_member's_sign": {"agree": 2, "disagree": 0}, "on_each_pair's_order": {"agree": 1, "disagree": 0}, "mean_difference": -0.015, "mean_absolute_difference_as_percent_of_the_mean_size": 2.0, "mean_absolute_difference_in_changes_between_members_as_percent_of_their_mean_size": 62.5}, "rev-vdW-DF2 against r²SCAN+rVV10": {"on_each_member's_sign": {"agree": 2, "disagree": 0}, "on_each_pair's_order": {"agree": 0, "disagree": 0, "too_close_to_tell": 1}, "mean_difference": 0.05, "mean_absolute_difference_as_percent_of_the_mean_size": 4.1, "mean_absolute_difference_in_changes_between_members_as_percent_of_their_mean_size": 100.0}, "RPBE against r²SCAN+rVV10": {"on_each_member's_sign": {"agree": 2, "disagree": 0}, "on_each_pair's_order": {"agree": 0, "disagree": 1}, "mean_difference": 0.005, "mean_absolute_difference_as_percent_of_the_mean_size": 6.9, "mean_absolute_difference_in_changes_between_members_as_percent_of_their_mean_size": 212.5}}}]}